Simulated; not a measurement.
{"formula": "CaN", "space_group": "C2/m", "property": "magnetic ground state among collinear orders", "method": {"name": "r²SCAN", "program": "dft", "known_error": "On insulators without a U in our tests, it told rightly whether a magnet has a net moment or is an antiferromagnet in 124 of 135, missed measured ordered moments by 0.4 μB on average, and gave an order to 9 of 22 that really have none. Its competing phases and elements may have used one too. Put on one zero, their energies agreed within 0.13 meV per atom in nine of ten, but about one magnetic run in fifty ended in another state."}, "notes": ["The moments are spins alone, and a site's is that within a sphere whose radius is about 0.4 of its atom's shortest bond.", "A label such as N2 counts that element's sites, in the structure's order."], "caution": "Some of these results are doubtful; see the notes after them.", "structure": {"cell": {"a": 12.659, "b": 3.552, "c": 6.264, "beta": 94.73}, "sites": [["Ca", "4i", 0.1455, 0, 0.4135], ["Ca", "4i", 0.3414, 0, 0.1143], ["N", "4i", 0.2589, 0, 0.7522], ["N", "4i", 0.4761, 0, 0.4093]], "relaxed_in": "r²SCAN", "starting_structure": "a guess, made by putting other elements into another crystal's structure, and relaxing or resizing it with learned potentials"}, "values": {"magnetic_order": "antiferromagnetic", "kind_of_order_is_decided_in_this_method": true, "net_moment_μB_per_formula_unit": 0.0, "site_moments_μB": {"N2": [0.25, -0.25]}, "list_of_orders": [{"order": "the ground state's order (spins opposed in all of the N2–N2 pairs at 3.54 Å, all at 5.21 Å and half at 6.21 Å)", "energy_meV_per_magnetic_atom": -74}, {"order": "spins opposed in all of the N2–N2 pairs at 3.54 Å, none at 5.21 Å and half at 6.21 Å", "energy_meV_per_magnetic_atom": -68}, {"order": "spins opposed in none of the N2–N2 pairs at 3.54 Å, all at 5.21 Å and all at 6.21 Å", "energy_meV_per_magnetic_atom": -13.1}, {"order": "spins opposed in none of the N2–N2 pairs at 3.54 Å, all at 5.21 Å and none at 6.21 Å", "energy_meV_per_magnetic_atom": -10.3}, {"order": "parallel spins", "energy_meV_per_magnetic_atom": 0}]}, "ground_state": {"method": "r²SCAN", "program": "dft", "energy_above_hull_meV_per_atom": 0}, "notes_on_the_results": {"notes": ["By their coarse meshes of k-points, the list's energies can be several meV off.", "Spins are parallel out to 1.24 Å, and opposed in all of the N2–N2 pairs at 3.55 Å and in all at 3.76 Å. The spins form alternating (1 1 −1) layers, 3.0 Å apart.", "This is the lowest state found from seven collinear starts. The list's distances and energies, per magnetic atom, are from rougher runs with fewer k-points, on the structure relaxed from parallel spins. With the two compared states relaxed and with the full k-points, this state lies 76 meV per magnetic atom below parallel spins. The list leaves out further states, from −2.0 up. In the list, the states at −13.1, −10.3 and 0 are metals. The atoms that count as magnetic here are half of the N.", "Where a spin is spread over several atoms, as here, the gap in r²SCAN was typically about half of HSE06's in our tests."]}}